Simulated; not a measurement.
{"material": "amorphous Si₇₇La₂₃ oxynitride with 23% N", "family": "silicate, aluminate and oxynitride glasses", "design": {"Al": 0, "Mg": 0, "Sr": 0, "La": 23, "Y": 0, "Sc": 0, "Ta": 0, "Ti": 0, "nitrogen": 23}, "nominal_atomic_percent": {"Si": 28.62, "La": 8.55, "O": 48.38, "N": 14.45}, "method": "One small cell of this glass, which a learned potential quenched from the melt. r²SCAN in the DFT code relaxed the atoms without spin, in a cell whose volume the potential had set, and HSE06 was run on the result. A gap lies between a cell's highest filled and lowest empty levels at Γ, so tail and defect states count. The formation energy is from the elements' crystals and O₂ and N₂ molecules, with no correction. The quench is many orders of magnitude faster than any real melt's, and the glass has no hydrogen or pores, so a deposited film may be denser or lighter. This composition may crystallise, unmix or lose nitrogen when it is really melted.", "check_against_measurements": "None of these values has been checked against measurements.", "atoms_in_the_cell": {"La": 6, "N": 12, "O": 37, "Si": 23}, "shows_crystalline_order": false, "formation_energy_ev_per_atom": -2.562, "r2scan_gap_ev": 3.163, "hse06_gap_ev": 4.03, "relaxation": {"converged": true, "steps": 9, "energy_change_ev": -0.152, "largest_force_left_ev_per_angstrom": 0.06}, "structure_from_the_learned_potential": {"cubic_cell_side_angstrom": 10.257, "positions_angstrom": {"La": [[3.237, 3.14, 6.524], [0.6, 3.149, 3.803], [3.318, 10.028, 4.475], [6.542, 1.605, 6.612], [1.81, 6.865, 7.0], [9.955, 9.815, 4.19]], "N": [[5.048, 9.879, 0.409], [0.681, 7.378, 0.794], [1.717, 5.267, 2.663], [5.758, 8.67, 8.256], [9.293, 0.97, 6.811], [0.997, 2.93, 6.049], [0.387, 4.25, 0.478], [7.073, 0.896, 1.763], [9.977, 3.131, 8.611], [5.4, 4.334, 1.643], [0.296, 9.478, 9.005], [8.14, 8.105, 3.667]], "O": [[3.017, 9.676, 8.884], [1.506, 1.045, 3.944], [5.007, 0.985, 8.162], [5.72, 4.891, 9.194], [0.53, 8.948, 6.302], [6.328, 2.698, 3.715], [2.384, 4.228, 8.544], [4.301, 6.223, 3.289], [5.607, 3.771, 6.837], [8.353, 8.892, 7.391], [6.045, 8.311, 5.488], [8.367, 7.849, 9.697], [1.522, 8.603, 3.23], [7.597, 0.061, 9.503], [4.926, 6.343, 7.123], [8.849, 5.624, 4.843], [4.424, 1.375, 5.499], [5.722, 7.131, 1.217], [8.905, 1.803, 3.587], [7.037, 0.215, 4.385], [5.759, 2.346, 10.207], [2.619, 5.492, 5.286], [9.323, 5.833, 2.317], [4.522, 1.735, 2.165], [3.633, 8.45, 6.379], [10.086, 5.858, 7.097], [9.226, 1.87, 0.555], [3.759, 3.75, 3.781], [7.425, 5.707, 7.212], [1.71, 9.918, 0.918], [3.364, 8.039, 1.453], [6.865, 5.813, 3.241], [1.803, 1.769, 9.545], [9.263, 9.567, 1.16], [7.801, 4.021, 0.134], [8.625, 3.553, 6.396], [5.404, 8.982, 3.018]], "Si": [[4.902, 8.524, 1.475], [9.811, 9.728, 7.39], [9.261, 3.373, 10.14], [3.006, 5.319, 3.707], [8.782, 5.216, 6.429], [6.162, 3.917, 0.151], [8.344, 6.428, 3.503], [7.365, 1.478, 3.322], [6.707, 8.836, 4.096], [1.275, 3.4, 9.347], [0.534, 5.697, 1.54], [9.795, 8.46, 0.02], [5.551, 1.129, 1.019], [5.948, 5.15, 7.596], [5.571, 5.913, 2.313], [1.808, 8.433, 1.649], [8.318, 0.544, 0.649], [4.975, 3.16, 2.862], [7.442, 8.84, 8.726], [4.663, 9.896, 8.948], [1.702, 0.119, 9.606], [5.122, 7.942, 6.789], [9.896, 2.56, 6.971]]}}, "structure_relaxed_by_dft": {"cubic_cell_side_angstrom": 10.257, "positions_angstrom": {"La": [[3.274, 3.284, 6.568], [0.578, 3.164, 3.896], [3.292, 10.134, 4.502], [6.558, 1.559, 6.62], [1.764, 6.937, 6.973], [9.93, 9.832, 4.164]], "N": [[5.006, 9.883, 0.409], [0.678, 7.354, 0.795], [1.716, 5.291, 2.666], [5.748, 8.621, 8.276], [9.285, 0.987, 6.823], [1.086, 2.854, 6.108], [0.382, 4.213, 0.506], [7.047, 0.903, 1.742], [9.995, 3.149, 8.61], [5.396, 4.349, 1.621], [0.261, 9.495, 9.009], [8.109, 8.099, 3.652]], "O": [[2.992, 9.643, 8.894], [1.468, 1.035, 3.874], [4.987, 0.936, 8.155], [5.736, 4.924, 9.188], [0.517, 8.964, 6.312], [6.315, 2.699, 3.691], [2.418, 4.2, 8.628], [4.315, 6.234, 3.289], [5.725, 3.736, 6.881], [8.328, 8.911, 7.379], [6.048, 8.361, 5.498], [8.377, 7.82, 9.682], [1.472, 8.573, 3.239], [7.571, 0.021, 9.503], [5.007, 6.304, 7.045], [8.88, 5.688, 4.853], [4.431, 1.426, 5.523], [5.726, 7.157, 1.238], [8.891, 1.809, 3.546], [7.052, 0.223, 4.373], [5.739, 2.364, 10.174], [2.614, 5.499, 5.267], [9.322, 5.838, 2.323], [4.504, 1.754, 2.134], [3.646, 8.435, 6.409], [10.129, 5.849, 7.11], [9.184, 1.84, 0.492], [3.756, 3.765, 3.753], [7.507, 5.701, 7.243], [1.684, 9.89, 0.931], [3.354, 8.039, 1.496], [6.868, 5.782, 3.243], [1.799, 1.741, 9.558], [9.228, 9.539, 1.17], [7.794, 4.015, 0.131], [8.728, 3.566, 6.328], [5.372, 9.012, 3.028]], "Si": [[4.882, 8.534, 1.5], [9.785, 9.743, 7.393], [9.252, 3.363, 10.129], [3.006, 5.337, 3.693], [8.835, 5.221, 6.419], [6.161, 3.927, 0.132], [8.338, 6.429, 3.499], [7.353, 1.489, 3.3], [6.696, 8.85, 4.086], [1.278, 3.381, 9.377], [0.529, 5.667, 1.547], [9.792, 8.447, 0.02], [5.528, 1.142, 0.987], [6.032, 5.14, 7.591], [5.576, 5.92, 2.31], [1.783, 8.416, 1.671], [8.3, 0.516, 0.638], [4.965, 3.169, 2.838], [7.437, 8.803, 8.726], [4.635, 9.861, 8.941], [1.683, 0.101, 9.626], [5.13, 7.922, 6.776], [9.941, 2.551, 6.982]]}}, "run_times": ["a learned potential's quench at 7 K/ps in LAMMPS, 4 melts to a run, 4 runs (401 atoms): 3,558 to 3,766 s each on 4 vCPUs (AMD EPYC).", "a learned potential's quench of 6 small cells in LAMMPS (78 atoms): 194 s on 4 vCPUs (AMD EPYC).", "r²SCAN relaxation, 6 runs (78 to 81 atoms): 38 to 100 s each on 16 vCPUs (Intel Xeon).", "r²SCAN single point, 6 runs (78 to 81 atoms): 7 to 17 s each on 16 vCPUs (Intel Xeon).", "HSE06 single point, 6 runs (78 to 81 atoms): 18 to 33 s each on 16 vCPUs (Intel Xeon)."]}